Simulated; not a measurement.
{"material": "P6/mmm VB₂(10-12) on F-43m ScNiBi(110)", "family": "metals on semiconductors and insulators", "design": {"substrate": "ScNiBi", "film": "VB2", "fit": 1}, "method": "One abrupt interface between two stoichiometric slabs in vacuum, at 0 K, with the film strained to the substrate. Indices are on the axes of each space group's standard setting. Each crystal was relaxed beforehand in r²SCAN+rVV10 in VASP. The learned potential PET-MAD ranked its faces and endings, and with D3 chose the arrangement, and but for magnetic metals and some other magnets set the film's thinning and inner displacements and each slab's far face, which DFT holds as they are. r²SCAN+rVV10 in our DFT code (PAW, 480 eV, dipole correction) relaxed up to 6 Å on each side of the interface, and the same atoms of each slab alone, for up to three pairs of endings. The values are those of the pair with the highest work of separation less the cost of its two cuts, which is the potential's less what the bare slabs gain in DFT. Band edges are those of the unstrained bulk crystals in HSE06, plus any spin–orbit shift from r²SCAN in VASP, lined up by the atoms' potentials in each slab's middle, and followed to the interface along any field there.", "check_against_measurements": {"summary": "The barriers were compared with published measurements on 249 pairs, whatever face was measured and with a pair's two barriers related by its measured gap, and were 0.45 eV off for electrons and 0.53 for holes (root mean square), with the largest misses on wide gaps. Their differences between two substrates under one metal beat predicting none, though for electrons only narrowly without the gaps of over 5 eV, but those between two metals on one substrate didn't: they were 0.44 eV off against 0.38, though 70% of those measured at 0.2 eV or more had the right sign. The works were compared with those of 62 pairs, mostly from liquid drops on ceramics or glass and then raised by 28% (the median by which the solid metals' calculated surface energies exceed their liquids' measured surface tensions), and were 0.76 J/m² too high on average, most of all on nitrides, SiC and diamond, and their differences were worse than predicting none (1.04 against 0.54 J/m²). The dipole is unchecked. Where two metals' barriers were calculated to differ by 0.65 eV or more, the measured difference was typically a third of that, so a ranking of metals is the calculation's, and may not hold in real contacts. The 25 electron barriers that were calculated at 0.6 eV or less, with 1.5 eV or more for holes, were 0.5 eV too low on average. About a fifth of the library was added after this comparison: most of its magnets, ordered alloys and semimetals, every crystal of over 24 atoms, and those with Pr, Nd or a noble gas. Eleven electron barriers with those metals, seven of them Cr's, were then 0.77 eV off, or 0.43 without Cr on BN, which was 2.2 eV too low. Three more were stopped unfinished.", "properties": {"electron barrier": {"bar": "missed, with an error in a change of substrate of 0.63 eV, against a bar of 0.40 and 1.31 for predicting no change", "least_change_taken_as_resolved": "0.65 eV"}, "hole barrier": {"bar": "missed, with an error in a change of substrate of 0.80 eV, against a bar of 0.40 and 1.71 for predicting no change", "least_change_taken_as_resolved": "0.8 eV"}}, "failed": {"a barrier's change between two metals on one substrate": "an error of 0.44 eV, against a bar of 0.40 and 0.38 for predicting no change", "work of separation": "an error in a change of 1.04 J/m², against a bar of 0.45 and 0.54 for predicting no change"}}, "known_limit": "Against measurements of liquid metals on crystals with a gap, this method's works of separation did worse than predicting no change. They are those of ideal, clean faces, and can be many times the measured ones, above all on diamond, SiC and nitrides. Our DFT code often warns that a k-mesh, which is shifted off Γ, lacks the crystal's symmetry. For 107 bulk crystals with that warning, the HSE06 gaps were within 0.1 eV of VASP's. Its effect on the slabs is untested.", "warnings": ["Spin–orbit coupling may close or invert ScNiBi's gap, which these edges don't allow for, so they may be out by a few tenths of an eV.", "Nothing tests how far the two crystals would react in time, or whether this interface could be grown. Other faces, endings or oxygen contents can give very different values."], "caution": "Some of these results are doubtful; see the notes after them.", "substrate": {"formula": "ScNiBi", "space_group": "F-43m", "lattice_lengths_A": [6.195, 6.195, 6.195], "face": "(110)", "cells_in_the_ending": 1, "outer_planes_before_relaxing": "ScNiBi, ScNiBi at 2.2 Å", "on_the_relaxed_bare_face": "each element's outermost atom lies at a depth of 0.0 Å for Bi, 0.4 Å for Sc and 0.4 Å for Ni", "hse06_gap_eV": 0.2, "r2scan_rvv10_gap_without_spin_orbit_coupling_eV": 0.26, "spin_orbit_coupling_included": true, "bare_ionisation_energy_eV": 3.84, "bare_electron_affinity_eV": 3.63}, "film": {"formula": "VB2", "space_group": "P6/mmm", "lattice_lengths_A": [2.986, 2.986, 3.008], "face": "(10-12)", "cells_in_the_ending": 1, "outer_planes_before_relaxing": "V, B at 0.4 Å, B at 0.9 Å, V at 1.3 Å", "on_the_relaxed_bare_face": "each element's outermost atom lies at a depth of 0.0 Å for V and 0.3 Å for B", "note": "The lattice lengths are the unstrained crystal's, and the bare levels the strained film's.", "bare_work_function_eV": 3.91}, "fit": "3 cells of VB₂(10-12) on 2 of ScNiBi(110), with [10-1-1] along [001], in 54.3 Å² and 138 atoms; the film is strained by +3.6% and −2.2% in the plane and −0.1% along its normal", "values": {"electron_barrier_eV": 0.33, "hole_barrier_eV": -0.12, "work_of_separation_J_per_m2": 3.17, "shortest_distance_across_A": 2.0, "interface_dipole_eV": -0.05}, "standard_errors": {"electron_barrier_eV": 0.2, "hole_barrier_eV": 0.2, "interface_dipole_eV": 0.2}, "definitions": {"electron_barrier_eV": "The substrate's conduction edge less the Fermi level.", "hole_barrier_eV": "The Fermi level less the substrate's valence edge.", "work_of_separation_J_per_m2": "The energy to part the interface into two relaxed slabs, with the film still strained.", "shortest_distance_across_A": "The shortest distance between an atom of the substrate and one of the film.", "interface_dipole_eV": "How far joining raises the film's levels against the substrate's, from where a common vacuum level puts them.", "standard_errors": "Rough allowances for tied endings, a field in a slab, charge in r²SCAN's bands or a semimetal's gap on the k-mesh. They aren't statistical, and leave out the method's own error."}, "search": ["the learned potential PET-MAD, with D3's dispersion, relaxed 32 placings of 2 pairs of endings, and has a work of separation of 3.55 J/m² for this one", "ScNiBi ends, before relaxing and in one cell of its face, in ScNiBi, ScNiBi at 2.2 Å", "VB₂ ends, before relaxing and in one cell of its face, in V, B at 0.4 Å, B at 0.9 Å, V at 1.3 Å"], "other_endings": ["in the same DFT with VB₂ ending in B, B at 0.4 Å, V at 0.9 Å, B at 1.3 Å, which ranks 0.51 J/m² behind: electron barrier 0.28 eV, hole barrier −0.08 eV, dipole +1.18 eV and work of separation 2.65 J/m², with a bare work function of 5.09 eV for VB₂ and B–Ni nearest across (its joined cell's furthest atom, of Ni, moved 1.70 Å; less sure, for charge in r²SCAN's own bands, a negative barrier and a rearranged joined cell)"], "bonding": "shortest distance across 2.00 Å (B–Ni, the film's atom first); contacts within 1.17 times their covalent radii and 0.7 Å of both atoms' shortest: B–Ni 7.4 per nm² at 2.00–2.05 Å, B–Sc 11.1 per nm² at 2.44–2.62 Å, V–Ni 9.2 per nm² at 2.50–2.71 Å, V–Bi 7.4 per nm² at 2.62–3.15 Å, V–Sc 3.7 per nm² at 2.96 Å", "structure": {"cell_A": [[0.0, 6.195, 0.0], [-8.761, 0.0, 0.0], [0.0, 0.0, 48.0]], "symbols": "Sc Ni Bi Sc Ni Bi Sc Ni Bi Sc Ni Bi Sc Ni Bi Sc Ni Bi Sc Ni Bi Sc Ni Bi Sc Ni Bi Sc Ni Bi Sc Ni Bi Sc Ni Bi Sc Ni Bi Sc Ni Bi Sc Ni Bi Sc Ni Bi Sc Ni Bi Sc Ni Bi Sc Ni Bi Sc Ni Bi Sc Ni Bi Sc Ni Bi B B V B B V B B V B B V B B V B B V B B V B B V B B V B B V B B V B B V B B V B B V B B V B B V B B V B B V B B V B B V B B V B B V B B V B B V", "substrate_atoms": 66, "positions_from_the_learned_potential_A": [[-4.38, 0.11, 7.52], [-2.19, 1.65, 7.59], [-8.76, 3.16, 7.21], [-2.19, 3.09, 9.54], [-4.38, 4.64, 9.58], [-2.19, 6.18, 9.62], [-4.38, 0.0, 11.78], [-2.19, 1.55, 11.79], [-4.38, 3.1, 11.77], [-2.19, 3.1, 13.95], [-4.38, 4.65, 13.95], [-2.19, 0.0, 13.95], [-0.0, 0.0, 16.14], [-2.19, 1.55, 16.14], [-4.38, 3.1, 16.14], [-2.19, 3.1, 18.33], [-0.0, 4.65, 18.33], [-2.19, 0.0, 18.33], [-4.38, 0.0, 20.52], [-2.19, 1.55, 20.52], [-0.0, 3.1, 20.52], [-2.19, 3.1, 22.71], [-4.38, 4.65, 22.71], [-2.19, 0.0, 22.71], [-4.43, 0.01, 24.91], [-2.19, 1.58, 24.84], [-4.39, 3.1, 24.88], [-2.19, 3.07, 27.06], [-4.37, 4.67, 26.97], [-2.19, 6.18, 26.95], [-3.92, 0.04, 29.38], [-2.19, 1.96, 30.13], [-4.31, 3.09, 29.12], [-0.0, 0.11, 7.52], [-6.57, 1.65, 7.59], [-4.38, 3.16, 7.21], [-6.57, 3.09, 9.54], [-8.76, 4.64, 9.58], [-6.57, 6.18, 9.62], [-8.76, 0.0, 11.78], [-6.57, 1.55, 11.79], [-8.76, 3.1, 11.77], [-6.57, 3.1, 13.95], [0.0, 4.65, 13.95], [-6.57, 0.0, 13.95], [-4.38, 0.0, 16.14], [-6.57, 1.55, 16.14], [0.0, 3.1, 16.14], [-6.57, 3.1, 18.33], [-4.38, 4.65, 18.33], [-6.57, 0.0, 18.33], [0.0, 0.0, 20.52], [-6.57, 1.55, 20.52], [-4.38, 3.1, 20.52], [-6.57, 3.1, 22.71], [0.0, 4.65, 22.71], [-6.57, 0.0, 22.71], [-8.71, 0.01, 24.91], [-6.57, 1.54, 24.96], [-8.75, 3.1, 24.88], [-6.57, 3.08, 27.13], [-0.01, 4.67, 26.97], [-6.57, 6.17, 27.34], [-0.46, 0.04, 29.38], [-6.57, 0.19, 30.07], [-0.08, 3.1, 29.12], [-2.19, 1.87, 40.79], [-0.73, 2.72, 40.56], [-0.73, 0.54, 39.99], [-0.73, 4.31, 39.83], [-8.03, 5.08, 39.37], [-2.19, 2.76, 38.76], [-2.19, 0.38, 38.36], [-0.73, 1.18, 37.92], [-0.73, 5.04, 37.51], [-0.73, 2.72, 37.07], [-8.03, 3.5, 36.64], [-2.19, 1.15, 36.22], [-2.19, 5.01, 35.78], [-0.74, 5.79, 35.35], [-0.74, 3.45, 34.92], [-0.74, 1.11, 34.48], [-8.04, 1.89, 34.07], [-2.19, 5.76, 33.62], [-2.19, 3.41, 33.15], [-0.73, 4.2, 32.73], [-0.72, 1.84, 32.36], [-0.74, 5.76, 31.83], [-8.02, 0.35, 31.5], [-7.95, 4.34, 31.26], [-5.11, 1.87, 40.79], [-3.65, 2.72, 40.56], [-3.65, 0.54, 39.99], [-3.65, 4.31, 39.83], [-2.19, 5.08, 39.37], [-5.11, 2.76, 38.76], [-5.11, 0.38, 38.36], [-3.65, 1.18, 37.92], [-3.65, 5.04, 37.51], [-3.65, 2.72, 37.07], [-2.19, 3.5, 36.64], [-5.11, 1.15, 36.22], [-5.11, 5.02, 35.79], [-3.64, 5.79, 35.35], [-3.64, 3.45, 34.92], [-3.64, 1.11, 34.48], [-2.19, 1.89, 34.02], [-5.1, 5.78, 33.67], [-5.1, 3.4, 33.19], [-3.65, 4.2, 32.73], [-3.66, 1.84, 32.36], [-3.65, 5.76, 31.83], [-2.19, 0.31, 31.26], [-2.19, 4.24, 31.1], [-8.03, 1.87, 40.79], [-6.57, 2.72, 40.56], [-6.57, 0.54, 39.99], [-6.57, 4.31, 39.83], [-5.11, 5.08, 39.37], [-8.03, 2.76, 38.76], [-8.03, 0.38, 38.36], [-6.57, 1.18, 37.92], [-6.57, 5.04, 37.51], [-6.57, 2.72, 37.07], [-5.11, 3.5, 36.64], [-8.03, 1.15, 36.22], [-8.03, 5.02, 35.79], [-6.57, 5.79, 35.37], [-6.57, 3.45, 34.95], [-6.57, 1.12, 34.51], [-5.11, 1.89, 34.07], [-8.05, 5.77, 33.67], [-8.04, 3.4, 33.19], [-6.57, 4.19, 32.84], [-6.57, 1.85, 32.44], [-6.57, 5.8, 32.01], [-5.12, 0.35, 31.5], [-5.2, 4.34, 31.26]], "relaxed_positions_A": [[-4.38, 0.11, 7.52], [-2.19, 1.65, 7.59], [-8.76, 3.16, 7.21], [-2.19, 3.09, 9.54], [-4.38, 4.64, 9.58], [-2.19, 6.18, 9.62], [-4.38, 0.0, 11.78], [-2.19, 1.55, 11.79], [-4.38, 3.1, 11.77], [-2.19, 3.1, 13.95], [-4.38, 4.65, 13.95], [-2.19, 0.0, 13.95], [0.0, 0.0, 16.14], [-2.19, 1.55, 16.14], [-4.38, 3.1, 16.14], [-2.19, 3.1, 18.33], [0.0, 4.65, 18.33], [-2.19, 0.0, 18.33], [-4.38, 0.0, 20.52], [-2.19, 1.55, 20.52], [0.0, 3.1, 20.52], [-2.19, 3.1, 22.71], [-4.38, 4.65, 22.71], [-2.19, 0.0, 22.71], [-4.43, 0.01, 24.91], [-2.19, 1.57, 24.86], [-4.38, 3.1, 24.88], [-2.19, 3.09, 27.08], [-4.37, 4.68, 26.99], [-2.19, 6.18, 26.95], [-3.96, 0.02, 29.39], [-2.19, 1.96, 30.13], [-4.31, 3.1, 29.13], [-0.0, 0.11, 7.52], [-6.57, 1.65, 7.59], [-4.38, 3.16, 7.21], [-6.57, 3.09, 9.54], [-8.76, 4.64, 9.58], [-6.57, 6.18, 9.62], [-8.76, 0.0, 11.78], [-6.57, 1.55, 11.79], [-8.76, 3.1, 11.77], [-6.57, 3.1, 13.95], [0.0, 4.65, 13.95], [-6.57, 0.0, 13.95], [-4.38, 0.0, 16.14], [-6.57, 1.55, 16.14], [0.0, 3.1, 16.14], [-6.57, 3.1, 18.33], [-4.38, 4.65, 18.33], [-6.57, 0.0, 18.33], [0.0, 0.0, 20.52], [-6.57, 1.55, 20.52], [-4.38, 3.1, 20.52], [-6.57, 3.1, 22.71], [0.0, 4.65, 22.71], [-6.57, 0.0, 22.71], [-8.71, 0.01, 24.91], [-6.57, 1.56, 24.96], [-8.76, 3.1, 24.88], [-6.57, 3.14, 27.1], [-0.01, 4.68, 26.99], [-6.57, 6.21, 27.32], [-0.43, 0.02, 29.39], [-6.57, 0.07, 30.07], [-0.07, 3.1, 29.13], [-2.19, 1.85, 40.84], [-0.73, 2.7, 40.61], [-0.73, 0.52, 40.05], [-0.73, 4.29, 39.88], [-8.03, 5.06, 39.42], [-2.19, 2.74, 38.81], [-2.19, 0.36, 38.41], [-0.73, 1.16, 37.97], [-0.73, 5.02, 37.56], [-0.73, 2.71, 37.12], [-8.03, 3.48, 36.7], [-2.19, 1.14, 36.27], [-2.19, 5.0, 35.82], [-0.74, 5.77, 35.39], [-0.73, 3.43, 34.97], [-0.74, 1.1, 34.53], [-8.03, 1.87, 34.1], [-2.19, 5.75, 33.64], [-2.19, 3.39, 33.18], [-0.73, 4.18, 32.77], [-0.72, 1.79, 32.4], [-0.73, 5.74, 31.85], [-8.02, 0.33, 31.51], [-7.97, 4.3, 31.29], [-5.11, 1.85, 40.84], [-3.65, 2.7, 40.61], [-3.65, 0.52, 40.05], [-3.65, 4.29, 39.88], [-2.19, 5.06, 39.42], [-5.11, 2.74, 38.81], [-5.11, 0.36, 38.41], [-3.65, 1.16, 37.97], [-3.65, 5.02, 37.56], [-3.65, 2.71, 37.12], [-2.19, 3.48, 36.7], [-5.11, 1.14, 36.27], [-5.11, 5.0, 35.83], [-3.64, 5.77, 35.39], [-3.65, 3.43, 34.97], [-3.64, 1.1, 34.53], [-2.19, 1.87, 34.07], [-5.1, 5.76, 33.71], [-5.1, 3.38, 33.22], [-3.65, 4.18, 32.77], [-3.66, 1.79, 32.4], [-3.65, 5.74, 31.85], [-2.19, 0.29, 31.3], [-2.19, 4.23, 31.16], [-8.03, 1.85, 40.84], [-6.57, 2.7, 40.61], [-6.57, 0.52, 40.05], [-6.57, 4.29, 39.88], [-5.11, 5.06, 39.42], [-8.03, 2.74, 38.81], [-8.03, 0.36, 38.41], [-6.57, 1.16, 37.97], [-6.57, 5.02, 37.56], [-6.57, 2.71, 37.12], [-5.11, 3.48, 36.7], [-8.03, 1.14, 36.27], [-8.04, 5.0, 35.83], [-6.57, 5.78, 35.41], [-6.57, 3.43, 34.98], [-6.57, 1.1, 34.55], [-5.11, 1.87, 34.1], [-8.04, 5.76, 33.71], [-8.04, 3.38, 33.22], [-6.57, 4.17, 32.87], [-6.57, 1.82, 32.47], [-6.57, 5.77, 32.01], [-5.13, 0.33, 31.51], [-5.18, 4.3, 31.29]], "largest_force_eV_per_A": 0.019}, "notes_on_the_results": {"warnings": ["The Fermi level has reached r²SCAN's own valence band, whose carriers hold it back, so the barriers are less sure. The edges are read just behind the relaxed atoms.", "A negative barrier's size isn't reliable, since the edges were corrected after the charge had settled, and the k-mesh misses the band's extremum. It means that there is little or no barrier, and that the other is about the gap.", "The joined cell has rearranged, moving an atom of Ni in ScNiBi by 1.7 Å, and another search could end elsewhere.", "The crystals have begun to react or mix, and the values include that. These atoms have lost at least half of their shortest bonds to their own crystal, and are bonded to the other: 1 Ni of ScNiBi (from Bi to B)."]}, "run_times": ["structure search with the learned potential PET-MAD and D3 (138 atoms): 163 s on 16 vCPUs (Intel Xeon).", "r²SCAN+rVV10 potentials and edges of a bulk crystal in our DFT code (3 atoms): 10 s on 16 vCPUs (AMD EPYC).", "HSE06 band edges of a bulk crystal in our DFT code (3 atoms): 7 s on 16 vCPUs (AMD EPYC).", "r²SCAN+rVV10 relaxation of a slab in our DFT code, 5 runs (66 to 138 atoms): 53 to 465 s each on 16 vCPUs (Intel Xeon).", "r²SCAN+rVV10 single point of a slab in our DFT code, 5 runs (66 to 138 atoms): 28 to 523 s each on 16 vCPUs (Intel Xeon)."]}